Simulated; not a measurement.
{"material": "amorphous Ge₂₁As₁₃Se₆₆", "family": "chalcogenide glasses", "design": {"Ge": 21, "As": 13, "Sb": 0, "Si": 0, "Ga": 0, "chalcogens": {"Se": 100}}, "nominal_atomic_percent": {"Ge": 21, "As": 13, "Se": 66.0}, "method": "One small cell of this glass, which a learned potential quenched from the melt. r²SCAN-D3 in the DFT code relaxed the atoms without spin, in a cell whose volume the potential had set, and HSE06 was run on the result. A gap lies between a cell's highest filled and lowest empty levels at Γ. The gap without tail states leaves about four orbitals per hundred atoms out of each band. The formation energy is from the elements' crystals, with no correction. The quench is many orders of magnitude faster than any real melt's, and the glass has no hydrogen or pores, so a deposited film may be denser or lighter. This composition may crystallise or unmix when it is really melted. In tests r²SCAN-D3 lowered the potential's resting cells by 20 to 75 meV/atom, so the potential's structures are approximate.", "check_against_measurements": "None of these values has been checked against measurements.", "atoms_in_the_cell": {"As": 10, "Ge": 16, "Se": 51}, "shows_crystalline_order": false, "formation_energy_ev_per_atom": -0.136, "r2scan_gap_ev": 1.401, "r2scan_gap_without_tail_states_ev": 1.956, "hse06_gap_ev": 1.983, "hse06_gap_without_tail_states_ev": 2.54, "relaxation": {"converged": true, "steps": 12, "energy_change_ev": -0.946, "largest_force_left_ev_per_angstrom": 0.056}, "structure_from_the_learned_potential": {"cubic_cell_side_angstrom": 13.507, "positions_angstrom": {"As": [[10.337, 3.407, 13.243], [2.798, 5.684, 1.455], [5.519, 3.158, 4.159], [0.753, 6.843, 8.17], [5.654, 7.212, 2.601], [9.754, 7.847, 8.654], [12.105, 9.572, 3.938], [4.902, 0.768, 4.731], [6.242, 11.588, 7.39], [8.169, 6.003, 8.108]], "Ge": [[2.024, 0.404, 6.789], [5.265, 1.538, 7.042], [7.056, 10.856, 1.714], [3.814, 11.699, 13.409], [1.385, 3.45, 12.813], [0.593, 10.403, 7.004], [6.644, 0.277, 12.905], [3.359, 5.998, 10.691], [6.359, 8.397, 9.476], [12.902, 0.47, 9.254], [0.413, 10.295, 0.638], [10.828, 11.026, 2.377], [0.365, 6.967, 13.108], [8.733, 10.653, 4.96], [11.235, 4.803, 7.807], [7.903, 4.857, 2.329]], "Se": [[11.627, 2.268, 10.172], [3.279, 3.704, 11.396], [8.382, 3.485, 11.738], [7.43, 6.434, 4.039], [11.112, 6.193, 9.764], [11.607, 11.957, 9.337], [2.264, 7.74, 11.898], [0.367, 1.276, 12.622], [13.447, 4.882, 6.982], [12.549, 11.39, 5.482], [12.64, 12.185, 1.326], [6.772, 0.264, 8.332], [9.811, 1.443, 1.034], [6.549, 7.55, 7.251], [3.003, 5.979, 8.336], [6.785, 13.208, 1.697], [1.165, 8.219, 6.212], [9.601, 5.518, 6.231], [2.646, 11.643, 7.096], [1.819, 10.931, 12.335], [10.061, 8.668, 4.802], [4.615, 13.262, 11.818], [12.324, 8.762, 13.207], [8.521, 8.699, 10.498], [2.573, 1.311, 4.655], [8.411, 12.987, 11.506], [9.707, 12.522, 3.844], [6.575, 10.268, 4.011], [6.037, 3.713, 6.473], [10.047, 5.197, 1.369], [1.345, 0.515, 10.62], [6.161, 5.56, 0.882], [13.281, 10.304, 9.264], [0.576, 6.471, 1.916], [5.352, 10.533, 9.415], [10.323, 2.641, 8.273], [6.613, 2.687, 13.002], [5.349, 9.9, 0.302], [2.96, 12.988, 1.713], [5.601, 6.782, 11.088], [2.915, 11.275, 3.301], [13.16, 4.954, 12.082], [3.746, 6.11, 3.634], [1.803, 9.392, 2.396], [2.165, 3.37, 1.579], [8.591, 11.017, 7.316], [9.19, 9.999, 0.952], [10.329, 13.432, 12.784], [13.247, 0.969, 6.966], [3.291, 1.707, 8.325], [7.728, 2.697, 3.302]]}}, "structure_relaxed_by_dft": {"cubic_cell_side_angstrom": 13.507, "positions_angstrom": {"As": [[10.327, 3.603, 13.085], [2.783, 5.713, 1.544], [5.573, 3.14, 4.39], [0.801, 6.835, 8.346], [5.495, 7.034, 2.708], [9.984, 7.941, 8.595], [11.932, 9.356, 4.061], [4.924, 0.737, 4.839], [6.178, 11.695, 7.468], [8.388, 6.172, 7.964]], "Ge": [[1.965, 0.347, 6.835], [5.17, 1.568, 7.151], [7.102, 10.839, 1.669], [3.876, 11.679, 0.073], [1.552, 3.549, 12.666], [0.464, 10.312, 7.01], [6.763, 0.235, 12.804], [3.567, 6.073, 10.616], [6.513, 8.437, 9.32], [12.771, 0.399, 9.282], [0.396, 10.305, 0.624], [10.821, 10.899, 2.447], [0.551, 7.078, 12.864], [8.581, 10.703, 4.935], [11.362, 4.793, 7.878], [7.759, 4.636, 2.365]], "Se": [[11.136, 1.915, 10.08], [3.581, 3.831, 11.455], [8.357, 3.554, 11.672], [7.313, 6.243, 4.063], [11.016, 6.103, 9.843], [11.587, 11.824, 9.453], [2.608, 7.811, 11.917], [0.48, 1.396, 12.561], [0.153, 4.714, 7.363], [12.424, 11.268, 5.49], [12.532, 12.132, 1.312], [6.664, 0.306, 8.501], [9.934, 1.593, 0.829], [6.701, 7.676, 7.074], [3.132, 6.284, 8.302], [7.086, 13.188, 1.565], [0.955, 8.103, 6.273], [9.901, 5.568, 6.152], [2.544, 11.565, 7.102], [1.893, 11.041, 12.444], [9.816, 8.667, 4.853], [4.605, 13.255, 11.963], [12.453, 8.843, 12.861], [8.647, 8.829, 10.356], [2.563, 1.2, 4.691], [8.466, 13.121, 11.33], [9.72, 12.488, 3.828], [6.438, 10.414, 3.951], [6.079, 3.702, 6.7], [9.883, 5.109, 1.413], [1.269, 0.512, 10.556], [5.89, 5.302, 1.041], [13.256, 10.207, 9.312], [0.607, 6.723, 1.694], [5.367, 10.482, 9.452], [10.299, 2.691, 8.037], [6.65, 2.641, 12.938], [5.419, 9.839, 0.312], [3.34, 13.063, 1.881], [5.872, 6.692, 10.832], [2.123, 11.674, 3.404], [13.403, 5.069, 11.809], [3.488, 6.046, 3.782], [1.77, 9.568, 2.467], [2.058, 3.414, 1.478], [8.514, 11.161, 7.261], [9.176, 9.806, 1.044], [10.287, 13.317, 12.875], [13.164, 0.824, 6.965], [3.136, 1.752, 8.328], [7.702, 2.535, 3.435]]}}, "run_times": ["a learned potential's quench at 0.5 K/ps in LAMMPS, 4 melts to a run, 4 runs (400 atoms): 4,721 to 5,081 s each on 4 vCPUs (AMD EPYC, Intel Xeon).", "a learned potential's quench of 6 small cells in LAMMPS (80 atoms): 249 s on 4 vCPUs (Intel Xeon).", "r²SCAN-D3 relaxation, 6 runs (77 to 80 atoms): 118 to 371 s each on 16 vCPUs (AMD EPYC, Intel Xeon).", "r²SCAN-D3 single point, 6 runs (77 to 80 atoms): 10 to 36 s each on 16 vCPUs (AMD EPYC, Intel Xeon).", "HSE06 single point, 6 runs (77 to 80 atoms): 26 to 36 s each on 16 vCPUs (AMD EPYC)."]}